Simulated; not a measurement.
{"formula": "LaAu2AlSi", "space_group": "P4/nmm", "property": "orbital make-up of the electronic states", "method": {"name": "r²SCAN, with Löwdin's projections of the states", "program": "our DFT code", "known_error": "In our tests on 61 crystals, our DFT code and VASP agreed within 0.05 eV on a centre and 1 point on a share nine times in ten, but another choice of orbitals often changes a share by 10 to 60% of itself, and typically moves a centre by 0.1 eV, or by 0.3 for an early metal's d and 0.7 for a metal's p."}, "notes": ["Our DFT code projects the states on free atoms' orbitals, made orthogonal by Löwdin's method, and our own script averages over energy, so counts and shares are approximate.", "A shell's centre is the mean energy of the middle 80% of its filled states, over all its element's atoms, and its marks are the means around their 10% and 90% points. Its count includes its share of the bonds, so a formally empty shell has one too.", "Energies are from the Fermi level, and states are counted down to −12 eV, or −17 for La 5d, Al 3p and Si 3p. A shell may have gaps between its marks, so its centre is a mean and needn't be a level. Weight in a distant band can pull a mark far out, and the centre too.", "Densities of states are of both spins, and are converged to about 5%, except beside narrow peaks and in dips. Those at the Fermi level are averaged over about 0.1 eV, so beside a steep edge they take in its tail.", "The rest of the states lies in shells that aren't named, such as most elements' outer s, or in no orbital, as between the atoms. Most metals' empty p shells aren't projected on, so their neighbours' counts and shares take in part of that weight.", "The d shell of La is wide enough to take in part of the neighbours' states, so its weight in the filled states and at the Fermi level can be too high.", "The f shell of La is empty in the free atom, so its count is mixed in from other states, and its weight in the filled states and at the Fermi level depends much on the projection.", "These states are calculated without spin–orbit coupling, which would split Au 5d."], "structure": {"origin_choice": 2, "cell": {"a": 4.36, "c": 10.599}, "sites": [["La", "2c", 0.25, 0.25, 0.2402], ["Au", "2a", 0.75, 0.25, 0], ["Au", "2c", 0.25, 0.25, 0.6332], ["Al", "2b", 0.75, 0.25, 0.5], ["Si", "2c", 0.25, 0.25, 0.866]], "relaxed_in": "r²SCAN", "starting_structure": "a guess, made by putting other elements into another crystal's structure, and relaxing or resizing it with learned potentials"}, "values": {"filled_shells": {"La 5d": {"electrons_per_atom": 2.3, "centre_eV": -2.58, "lower_mark_eV": -7.4, "upper_mark_eV": -0.4}, "La 4f": {"electrons_per_atom": 0.2, "centre_eV": -2.08, "lower_mark_eV": -6.0, "upper_mark_eV": -0.2}, "Au 5d": {"electrons_per_atom": 9.5, "centre_eV": -5.52, "lower_mark_eV": -6.7, "upper_mark_eV": -3.8}, "Al 3p": {"electrons_per_atom": 2.3, "centre_eV": -3.22, "lower_mark_eV": -7.3, "upper_mark_eV": -0.6}, "Si 3p": {"electrons_per_atom": 3.0, "centre_eV": -3.42, "lower_mark_eV": -6.7, "upper_mark_eV": -0.7}}, "states_at_the_fermi_level_per_eV_per_atom": 0.35, "mean_states_per_eV_per_atom_in_ranges_from_the_fermi_level": {"−1.5 to 0 eV": 0.51, "−0.3 to 0 eV": 0.36, "0 to 0.3 eV": 0.31, "0 to 1.5 eV": 0.28}, "shares_at_the_fermi_level_percent": {"La 5d": 35, "Si 3p": 18, "Al 3p": 16, "Au 5d": 10, "La 4f": 5, "the rest": 16}, "states_at_the_fermi_level_per_eV_per_atom_of_its_element": {"La 5d": 0.61, "La 4f": 0.093, "Au 5d": 0.088, "Al 3p": 0.28, "Si 3p": 0.31}}, "ground_state": {"method": "r²SCAN", "program": "our DFT code", "energy_above_hull_meV_per_atom": 0, "magnetic_order": "none"}, "notes_on_the_results": {"notes": ["Within 1.5 eV of the Fermi level the density of states, per eV and atom and averaged over about 0.1 eV, is highest (0.71) at −0.90 eV. It stays above half of that from −2.58 to −0.23 eV, which reaches beyond those 1.5 eV. Within 1.5 eV of the Fermi level it is lowest (0.20) at +1.00 eV."]}, "run_times": {"this_property": ["Our DFT code, r²SCAN single point with density of states (10 atoms, 256 k-points, 1,575-point k-mesh for the density of states): 14 s on 16 vCPUs (AMD EPYC)."]}}